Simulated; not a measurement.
{"formula": "Pt3In2Sn", "space_group": "Cmcm", "property": "orbital make-up of the electronic states", "method": {"name": "r²SCAN, with Löwdin's projections of the states", "program": "our DFT code", "known_error": "In our tests on 61 crystals, our DFT code and VASP agreed within 0.05 eV on a centre and 1 point on a share nine times in ten, but another choice of orbitals often changes a share by 10 to 60% of itself, and typically moves a centre by 0.1 eV, or by 0.3 for an early metal's d and 0.7 for a metal's p."}, "notes": ["Our DFT code projects the states on free atoms' orbitals, made orthogonal by Löwdin's method, and our own script averages over energy, so counts and shares are approximate.", "A shell's centre is the mean energy of the middle 80% of its filled states, over all its element's atoms, and its marks are the means around their 10% and 90% points. Its count includes its share of the bonds, so a formally empty shell has one too.", "Energies are from the Fermi level, and states are counted down to −12 eV, or −17 for In 5s, In 5p, Sn 5s and Sn 5p. A shell may have gaps between its marks, so its centre is a mean and needn't be a level. Weight in a distant band can pull a mark far out, and the centre too.", "Densities of states are of both spins, and are converged to about 5%, except beside narrow peaks and in dips. Those at the Fermi level are averaged over about 0.1 eV, so beside a steep edge they take in its tail.", "The rest of the states lies in shells that aren't named, such as most elements' outer s, or in no orbital, as between the atoms. Most metals' empty p shells aren't projected on, so their neighbours' counts and shares take in part of that weight.", "These states are calculated without spin–orbit coupling, which would split In 5p, Pt 5d and Sn 5p."], "values": {"filled_shells": {"Pt 5d": {"electrons_per_atom": 9.0, "centre_eV": -3.44, "lower_mark_eV": -5.3, "upper_mark_eV": -1.9}, "In 5s": {"electrons_per_atom": 1.2, "centre_eV": -5.69, "lower_mark_eV": -8.1, "upper_mark_eV": -1.3}, "In 5p": {"electrons_per_atom": 1.9, "centre_eV": -3.72, "lower_mark_eV": -7.7, "upper_mark_eV": -0.6}, "Sn 5s": {"electrons_per_atom": 1.5, "centre_eV": -7.68, "lower_mark_eV": -9.9, "upper_mark_eV": -1.9}, "Sn 5p": {"electrons_per_atom": 2.4, "centre_eV": -3.84, "lower_mark_eV": -6.9, "upper_mark_eV": -0.7}}, "states_at_the_fermi_level_per_eV_per_atom": 0.34, "mean_states_per_eV_per_atom_in_ranges_from_the_fermi_level": {"−1.5 to 0 eV": 0.35, "−0.3 to 0 eV": 0.34, "0 to 0.3 eV": 0.34, "0 to 1.5 eV": 0.36}, "shares_at_the_fermi_level_percent": {"In 5p": 33, "Pt 5d": 27, "Sn 5p": 21, "In 5s": 7, "Sn 5s": 3, "the rest": 8}, "states_at_the_fermi_level_per_eV_per_atom_of_its_element": {"Pt 5d": 0.18, "In 5s": 0.077, "In 5p": 0.34, "Sn 5s": 0.069, "Sn 5p": 0.43}}, "structure": {"cell": {"a": 12.384, "b": 7.095, "c": 5.541}, "sites": [["Pt", "4a", 0, 0, 0], ["Pt", "8e", 0.3386, 0, 0], ["In", "8g", 0.1697, 0.1627, 0.25], ["Sn", "4c", 0, 0.6712, 0.25]], "relaxed_in": "r²SCAN", "starting_structure": "a guess, made by putting other elements into another crystal's structure, and relaxing or resizing it with learned potentials"}, "ground_state": {"method": "r²SCAN", "program": "our DFT code", "energy_above_hull_meV_per_atom": 0, "magnetic_order": "none"}, "notes_on_the_results": {"notes": ["Within 1.5 eV of the Fermi level the density of states, per eV and atom and averaged over about 0.1 eV, is highest (0.53) at the lower end of that range. Within 1.5 eV of the Fermi level it is lowest (0.28) at −1.00 eV."]}, "run_times": {"this_property": ["Our DFT code, r²SCAN single point with density of states (12 atoms, 252 k-points, 1,452-point k-mesh for the density of states): 47 s on 16 vCPUs (AMD EPYC)."]}}